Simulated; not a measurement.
{"formula": "Ra2Cu2NpS5", "space_group": "C2/m", "property": "orbital make-up of the electronic states", "method": {"name": "r²SCAN, with Löwdin's projections of the states", "program": "our DFT code", "known_error": "In our tests on 61 crystals, our DFT code and VASP agreed within 0.05 eV on a centre and 1 point on a share nine times in ten, but another choice of orbitals often changes a share by 10 to 60% of itself, and typically moves a centre by 0.1 eV, or by 0.3 for an early metal's d and 0.7 for a metal's p."}, "notes": ["Our DFT code projects the states on free atoms' orbitals, made orthogonal by Löwdin's method, and our own script averages over energy, so counts and shares are approximate.", "A shell's centre is the mean energy of the middle 80% of its filled states, over all its element's atoms, and its marks are the means around their 10% and 90% points. Its count includes its share of the bonds, so a formally empty shell has one too.", "Energies are from the valence-band top, and states are counted down to −12 eV, or −17 for Np 6d and S 3p. A shell may have gaps between its marks, so its centre is a mean and needn't be a level. Weight in a distant band can pull a mark far out, and the centre too.", "In reality the 5f states of Np are much changed by spin–orbit coupling and by correlation, which are left out, so their figures are only a rough guide.", "The shares of the highest filled and the lowest empty state are means over any states that are degenerate with them. Those within 0.3 eV can differ, since a flatter band nearby can outweigh that state.", "The rest of the states lies in shells that aren't named, such as most elements' outer s, or in no orbital, as between the atoms. Most metals' empty p shells aren't projected on, so their neighbours' counts and shares take in part of that weight.", "The empty d shell of Ra is projected on for the shares, and not for the counts.", "The d shells of Ra and Np are wide enough to take in part of the neighbours' states, so their weight in the filled states can be too high.", "The remaining notes are on the crystal's structure and ground state.", "Nearly all the compounds of Ra from which the hull is built are copies of like elements' compounds, so a missing competing phase is likelier than usual.", "A partly filled 5f shell has several states in r²SCAN, and a calculation can end in one that is up to 0.1 eV per atom above the lowest, with another gap and another ranking of the magnetic orders.", "The ground state's moments on neptunium are the spins alone, without the orbital moments that spin–orbit coupling brings. The real moments on neptunium, and their order, may be quite different, or they may vanish.", "r²SCAN puts the filled 5f levels of neptunium too high and the empty ones too low, so the real gap may be much wider than r²SCAN's.", "r²SCAN can choose the wrong magnetic order, or give one to a crystal that really has none."], "caution": "The crystal's structure or ground state is in some doubt; see the notes after the results.", "values": {"filled_shells": {"Cu 3d": {"electrons_per_atom": 9.7, "centre_eV": -1.93, "lower_mark_eV": -3.6, "upper_mark_eV": -0.7}, "Np 6d": {"electrons_per_atom": 2.4, "centre_eV": null, "lower_mark_eV": null, "upper_mark_eV": -1.4}, "Np 5f": {"electrons_per_atom": 4.0, "centre_eV": -1.07, "lower_mark_eV": -2.6, "upper_mark_eV": -0.5}, "S 3p": {"electrons_per_atom": 5.0, "centre_eV": -2.95, "lower_mark_eV": -4.6, "upper_mark_eV": -0.8}}, "shares_within_0.3_eV_of_the_valence_band_top_percent": {"S 3p": 44, "Cu 3d": 40, "Np 5f": 7, "Ra 6d": 3, "Np 6d": 2, "the rest": 4}, "shares_within_0.3_eV_of_the_conduction_band_bottom_percent": {"Np 5f": 76, "S 3p": 12, "Cu 3d": 4, "Ra 6d": 2, "Np 6d": 2, "the rest": 3}, "shares_of_the_highest_filled_state_percent": {"S 3p": 51, "Cu 3d": 38, "Np 5f": 9, "Ra 6d": 1, "the rest": 2}, "shares_of_the_lowest_empty_state_percent": {"Np 5f": 80, "S 3p": 11, "Ra 6d": 4, "Cu 3d": 2, "the rest": 3}}, "structure": {"cell": {"a": 13.986, "b": 4.117, "c": 9.415, "beta": 115.66}, "sites": [["Ra", "4i", 0.1786, 0, 0.699], ["Cu", "4i", 0.4506, 0, 0.7045], ["Np", "2a", 0, 0, 0], ["S", "2d", 0, 0.5, 0.5], ["S", "4i", 0.1375, 0, 0.3047], ["S", "4i", 0.3922, 0, 0.0638]], "relaxed_in": "r²SCAN", "starting_structure": "a guess, made by putting other elements into another crystal's structure, with its cell estimated from like compounds, by learned potentials and a fit to DFT's volumes"}, "ground_state": {"method": "r²SCAN", "program": "our DFT code", "energy_above_hull_meV_per_atom": 0, "magnetic_order": "antiferromagnetic", "kind_of_order_is_decided_in_this_method": false}, "notes_on_the_results": {"notes": ["Part of Np 6d lies far down, among the s bands, which pull its lower mark down to −13.0 eV, and can pull its centre too, which comes out at −4.92 eV, so neither is given as a value.", "The remaining notes are on the crystal's structure and ground state.", "The magnetic order is undecided, since the lowest states are too close to rank with confidence.", "The gap depends on the order: in r²SCAN and on the same k-points, another state, with a net moment of 3.0 μB per formula unit, has a gap that is 0.06 eV narrower."]}, "run_times": {"this_property": ["Our DFT code, r²SCAN single point with density of states, 2 runs (20 atoms, 147 k-points, 980-point k-mesh for the density of states, spin-polarised): 7.9 to 8.8 min each on 16 vCPUs (Intel Xeon).", "Of these, the runs added for the analysis of the shells (methods run: r²SCAN) used 2.4 vCPU-hours.", "Of these, the runs added for the analysis of the band edges (methods run: r²SCAN) used 2.1 vCPU-hours.", "A calculation may also rest on runs that weren't added for it."]}}